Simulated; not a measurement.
{"formula": "Fr3Y(AsO4)2", "space_group": "P-3m1", "property": "Bader charges", "method": {"name": "r²SCAN, with Bader's analysis of the density", "program": "our DFT code", "known_error": "In our tests on over 100 crystals, our DFT code's and VASP's mean charges of an element differed by 0.01 e in the median, and by about 0.3 e at most, in perchlorates, where our DFT code's match a calculation with all the electrons."}, "notes": ["A Bader charge is not an oxidation state: in a salt it's usually smaller, and in an alloy it also counts how the atoms share the space.", "Our own script averages the atoms' charges, and gives any maximum of the density on a bond between two like atoms of a non-metal or metalloid to those atoms.", "The values leave out spin–orbit coupling.", "The remaining notes are on the crystal's structure and ground state.", "Nearly all the compounds of Fr from which the hull is built are copies of like elements' compounds, so a missing competing phase is likelier than usual.", "The gap in r²SCAN is typically 20 to 30% too narrow, by our tests."], "structure": {"cell": {"a": 6.013, "c": 8.822}, "sites": [["Fr", "1a", 0, 0, 0], ["Fr", "2d", "1/3", "2/3", 0.2354], ["Y", "1b", 0, 0, 0.5], ["As", "2d", "1/3", "2/3", 0.7072], ["O", "2d", "1/3", "2/3", 0.8967], ["O", "6i", 0.179, 0.821, 0.6442]], "relaxed_in": "r²SCAN", "starting_structure": "a guess, made by putting other elements into another crystal's structure, with its cell estimated from like compounds, by learned potentials and a fit to DFT's volumes"}, "values": {"mean_charges_e": {"Fr": 0.88, "Y": 2.34, "As": 2.8, "O": -1.32}, "mean_basin_volumes_Å3": {"Fr": 36.9, "Y": 12.6, "As": 7.5, "O": 17.3}}, "ground_state": {"method": "r²SCAN", "program": "our DFT code", "energy_above_hull_meV_per_atom": 0, "magnetic_order": "none"}, "run_times": {"this_property": ["Our DFT code, r²SCAN single point with Bader charges (14 atoms, 144 k-points): 60 s on 4 vCPUs (Intel Xeon)."]}}